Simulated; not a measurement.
{"property": "nucleation of a metal on a surface: a small cluster, flat against heaped", "metal": "Pd", "atoms": 4, "substrate": "α-cristobalite SiO₂(101) with 4.9 single silanols per nm²", "series": ["Pd clusters on α-cristobalite SiO₂(101) with 4.9 single silanols per nm², by the number of atoms", "Clusters of 4 atoms on α-cristobalite SiO₂(101) with 4.9 single silanols per nm², by the metal", "Clusters of 4 Pd atoms, by the substrate"], "slab": "The slab was cut from the bulk crystal, with two sheets of tetrahedra. Its lowest layers are held at the bulk's places, and their cut bonds are capped with H. Its top was annealed with the learned potential PET-MAD-S 1.6, and r²SCAN+rVV10 then chose among several forms. Its cell has 112 atoms.", "method": "Plane-wave PAW DFT, with a dipole correction, a 2×2 k-mesh and 0.03 eV of Gaussian smearing, from which the energies are extrapolated to none. r²SCAN+rVV10 (cutoff 570 eV) chose the structures. PBEsol (510 eV) and rev-vdW-DF2 (510 eV) relaxed those again wherever they give a value, with no wider search. All are on r²SCAN+rVV10's lattice. HSE06+D3(BJ) (510 eV) gives single points on r²SCAN+rVV10's structures. In the DFT code each final energy had a search for lower electronic states with collinear spins, which doesn't try every magnetic order. There is no spin–orbit, zero-point or thermal term, and no vibrations were calculated. The free atom is in each method's lowest state, which needn't be the real atom's.", "search": "The learned potentials PET-MAD-S v1.6.0 and PET-OMat-S v1.0.0 (with D3) and a third one relaxed 470 random, grown and altered starts, and any that split or came within 4.3 Å of its periodic image was dropped. r²SCAN+rVV10 at 450 eV on a 1×1 k-mesh shifted off Γ began to relax 17 of their low structures, and went on with 6, of which 2 had the full settings. A potential also chose some of the relaxations' steps, but every structure here ends on DFT's own forces (at most 0.06 eV/Å, or 0.08 in the other relaxed methods).", "definitions": "A cluster is heaped if an atom sits on top of others, or stands over 1.2 Å above one and clearly further from the slab, so an upright one counts. Any other is called flat, and can be tilted, puckered or even three-dimensional. Either may be a saddle. One under which a bond of the slab has parted counts apart, as reacted. Reactions, alloying and defects weren't searched for. But for their difference, the energies are of the lower of flat and heaped, and a positive binding is a gain.", "known_errors": "This method missed our own marks against measurements. In r²SCAN+rVV10, dimers' binding on metals had a median error of 47% (0.09 eV; always guessing the measured median gives 34%), too strong in 6 of 14, with the right sign in 10 of 11 changes over 0.1 eV. Lone atoms' binding, nearly all on metals, had a median error of 26% (0.53 eV; always guessing the measured median gives 15%), too strong in 21 of 26, with the right sign in 48 of 62 changes over 0.1 eV. Whether the flat cluster of six is the lower gave the observed wetting in 50 of 59 pairs, and wrongly said 'wets' in 9 and 'does not wet' in 0, while guessing that metals alone are wetted gets 50. No nitride, silica or passivated face was among these. A search of twice the effort from another seed, on 25 random pairs of this sort, ended over 0.1 eV lower for 8 of 129 structures and as much higher for 1 (by at most 1.2 eV, or 11% of that one's binding against free atoms). It found 6 forms that the first hadn't, and missed 3. With a denser mesh (and a metal one layer thicker) or a wider sheet, the binding per atom of 12 clusters of four against free atoms moved by at most 0.09 eV (2%). Heaped less flat moved by at most 0.11 eV (10% of its mean size), but for one case whose new search missed the lowest heap, by 2.0 eV.", "doubts": ["Bulk Pd is magnetic in r²SCAN+rVV10, which the real metal isn't.", "Some of these results are doubtful; see the notes after them."], "note": "Its flat form's atoms differ in height by 1.7 Å, so that form isn't a level layer.", "energies_eV": {"heaped less flat, for the whole cluster (positive if flat is lower)": {"r²SCAN+rVV10": -1.53, "PBEsol": -1.49, "rev-vdW-DF2": -1.57, "HSE06+D3(BJ)": -1.52}, "binding per atom, against lone adatoms": {"r²SCAN+rVV10": 0.86, "PBEsol": 0.66, "rev-vdW-DF2": 0.85, "HSE06+D3(BJ)": 0.76}, "binding of the last atom, against a lone adatom": {"r²SCAN+rVV10": 1.88, "PBEsol": 1.52, "rev-vdW-DF2": 1.63}, "energy per atom over the bulk metal": {"r²SCAN+rVV10": 2.12, "PBEsol": 2.18, "rev-vdW-DF2": 2.02}, "binding per atom, against free atoms": {"r²SCAN+rVV10": 2.32, "PBEsol": 2.26, "rev-vdW-DF2": 2.0, "HSE06+D3(BJ)": 1.74}, "binding against two clusters, of 2 and 2 atoms": {"r²SCAN+rVV10": 2.41, "PBEsol": 1.89, "rev-vdW-DF2": 2.34, "HSE06+D3(BJ)": 2.31}}, "agreement_on_the_sign": {"heaped less flat, for the whole cluster (positive if flat is lower)": "all 4 methods agree", "binding per atom, against lone adatoms": "all 4 methods agree"}, "structures_in_r²SCAN+rVV10": {"surface_cell_ang": [[12.86, 0.0], [-2.05, 12.69]], "flat": {"shape": "planar", "raised_atoms": 0, "distances_between_neighbours_ang": [2.52, 2.55, 2.57, 2.58], "each_atom's_nearest_in_the_slab_ang": ["O 2.16, O 2.19, H 2.26, H 2.36, H 2.36", "H 2.17, H 2.25", "H 2.27, O 2.58, O 2.89", "O 2.31"], "heights_over_the_clean_slab's_highest_atom_but_H_ang": [0.06, 1.51, 0.43, 1.8], "largest_move_of_a_slab_atom_but_H_ang": 0.6, "bader_charge_e": 0.08, "atoms'_Hirshfeld_moments_muB": [0.2, 0.4, 0.5, 0.8], "moment_of_the_cell_muB": 2.0, "highest_filled_and_lowest_empty_level_on_the_mesh_from_the_vacuum_eV": [-4.63, -3.83], "binding_within_the_cluster_lifted_off_and_frozen_eV": 5.72, "binding_of_that_frozen_cluster_to_the_slab_eV": 2.03, "distance_to_its_periodic_image_ang": 8.4, "atoms_from_its_middle_ang": ["Pd -2.57 -0.51 -0.89", "Pd -0.45 -0.50 0.56", "Pd 0.93 1.39 -0.52", "Pd 2.09 -0.39 0.85"], "nearest_slab_atoms_ang": ["O -2.11 1.61 -0.75", "H -1.32 1.36 -0.16", "O -1.99 -2.61 -1.11", "H -1.18 -2.27 -0.62", "O 2.18 -1.96 -0.83", "H -4.71 0.46 -0.66", "O -0.30 2.94 -2.18", "H 1.60 -2.72 -0.67", "O 0.85 -0.45 -2.74", "O -4.63 -1.20 -2.81", "Si -1.64 2.01 -2.28", "O -1.36 0.82 -3.34", "O -5.42 0.81 -1.24", "Si -1.86 -3.01 -2.70", "O 2.15 3.05 -3.03", "Si 2.18 -1.28 -2.33", "O -1.23 -1.83 -3.61"]}, "heaped": {"shape": "three-dimensional", "raised_atoms": 1, "distances_between_neighbours_ang": [2.5, 2.53, 2.53, 2.56, 2.63, 2.72], "each_atom's_nearest_in_the_slab_ang": ["O 2.34, H 2.47, H 2.63", "H 2.34, O 2.71, O 2.82, O 3.02", "H 3.24", "O 2.32"], "heights_over_the_clean_slab's_highest_atom_but_H_ang": [0.65, 0.74, 2.84, 1.54], "largest_move_of_a_slab_atom_but_H_ang": 0.43, "bader_charge_e": 0.06, "atoms'_Hirshfeld_moments_muB": [0.4, 0.5, 0.6, 0.5], "moment_of_the_cell_muB": 2.0, "highest_filled_and_lowest_empty_level_on_the_mesh_from_the_vacuum_eV": [-4.25, -3.72], "binding_within_the_cluster_lifted_off_and_frozen_eV": 7.53, "binding_of_that_frozen_cluster_to_the_slab_eV": 1.74, "distance_to_its_periodic_image_ang": 10.3, "atoms_from_its_middle_ang": ["Pd -1.03 0.99 -0.79", "Pd 1.40 -0.01 -0.70", "Pd 0.11 0.56 1.40", "Pd -0.49 -1.53 0.10"], "nearest_slab_atoms_ang": ["O -0.27 -3.32 -1.37", "O -2.21 1.49 -2.75", "H 1.23 2.29 -1.09", "H -3.10 -0.35 -0.80", "O 1.49 -1.77 -2.77", "O 2.53 0.63 -3.21", "H 0.13 -4.16 -1.12", "O 1.72 2.79 -1.80", "O -3.86 -0.03 -1.31", "Si 0.14 -2.66 -2.83", "Si -3.55 0.55 -2.79", "Si 1.70 2.03 -3.24", "Si -1.25 2.29 -3.79", "O 0.22 1.64 -3.78", "Si 2.46 -0.90 -3.74", "H -2.75 -3.58 -1.33"]}}, "states_in_HSE06+D3(BJ)": {"flat": {"moment_of_the_cell_muB": 2.0, "highest_filled_and_lowest_empty_level_on_the_mesh_from_the_vacuum_eV": [-4.92, -3.12]}, "heaped": {"moment_of_the_cell_muB": 2.0, "highest_filled_and_lowest_empty_level_on_the_mesh_from_the_vacuum_eV": [-4.97, -3.15]}, "clean slab": {"band_edges_from_the_vacuum_on_a_2x2_mesh_through_Gamma_eV": [-9.17, -1.4]}, "D3's_part_of_heaped_less_flat_which_can_jump_with_coordination_eV": 0.16}, "lone_adatom": {"binding_against_the_free_atom_eV": {"r²SCAN+rVV10": 1.46, "PBEsol": 1.6, "rev-vdW-DF2": 1.15, "HSE06+D3(BJ)": 0.97}, "in_r²SCAN+rVV10": {"each_atom's_nearest_in_the_slab_ang": ["O 2.11, O 2.13"], "heights_over_the_clean_slab's_highest_atom_but_H_ang": [0.15], "largest_move_of_a_slab_atom_but_H_ang": 0.53, "bader_charge_e": -0.03, "atoms'_Hirshfeld_moments_muB": [0.0], "moment_of_the_cell_muB": 0.0, "highest_filled_and_lowest_empty_level_on_the_mesh_from_the_vacuum_eV": [-4.41, -1.74]}}, "free_atom's_unpaired_electrons": {"r²SCAN+rVV10": 0.0, "PBEsol": 0.0, "rev-vdW-DF2": 0.0, "HSE06+D3(BJ)": 0.0}, "bulk_metal_cohesive_energy_eV": {"r²SCAN+rVV10": 4.44, "PBEsol": 4.44, "rev-vdW-DF2": 4.02}, "clean_slab_in_r²SCAN+rVV10": {"band_edges_from_the_vacuum_on_a_2x2_mesh_through_Gamma_eV": [-8.31, -1.59]}, "other_runs": "Those of the lone adatom, the clean slab and the other references are in this pair's record of two atoms, and each smaller cluster's in its own.", "notes_on_the_results": {"doubts": ["Under the heaped cluster, a slab atom over 4.5 Å away moved by 0.4 Å, so its energy may include a change of the surface itself.", "With 3 Pd a reacted structure lies lower in r²SCAN+rVV10, so the intact ones that the energies use are only metastable."]}, "run_times": ["relaxations with a learned potential, and not DFT, 5 runs (116 atoms): 1 to 29 s each on one shared H100.", "search for a cluster's structures on the learned potential PET-MAD-S v1.6.0 (116 atoms): 1,167 s on 8 vCPUs (AMD EPYC).", "search for a cluster's structures on the learned potential PET-OMat-S v1.0.0 (116 atoms): 1,489 s on 8 vCPUs (AMD EPYC).", "r²SCAN+rVV10 points of a first look at a cluster, in the DFT code, 7 runs (116 atoms): 91 to 684 s each on 8 vCPUs (AMD EPYC, Intel Xeon).", "r²SCAN+rVV10 points of a first look at a cluster (first steps chosen on PET-MAD-S v1.6.0, corrected to them), in the DFT code, 2 runs (116 atoms): 252 to 347 s each on 8 vCPUs (AMD EPYC, Intel Xeon).", "r²SCAN+rVV10 points of a first look at a cluster (first steps chosen on PET-OMat-S v1.0.0, corrected to them), in the DFT code, 8 runs (116 atoms): 101 to 726 s each on 8 vCPUs (AMD EPYC, Intel Xeon).", "r²SCAN+rVV10 points that relax a cluster (first steps chosen on PET-OMat-S v1.0.0, corrected to them), in the DFT code (116 atoms): 385 s on 8 vCPUs (AMD EPYC).", "r²SCAN+rVV10 points that relax a cluster, in the DFT code, 5 runs (116 atoms): 173 to 1,246 s each on 8 vCPUs (AMD EPYC, AMD EPYC 9755, Intel Xeon).", "r²SCAN+rVV10 points that relax a cluster, with the search for lower states, in the DFT code, 2 runs (116 atoms): 297 to 1,068 s each on 16 vCPUs (AMD EPYC, AMD EPYC 9755).", "PBEsol points that relax a cluster, with the search for lower states, in the DFT code, 2 runs (116 atoms): 245 to 912 s each on 16 vCPUs (AMD EPYC).", "rev-vdW-DF2 points that relax a cluster, with the search for lower states, in the DFT code, 2 runs (116 atoms): 254 to 399 s each on 16 vCPUs (AMD EPYC, Intel Xeon).", "HSE06+D3(BJ) single point of a cluster on its slab, with the search for lower states, in the DFT code, 2 runs (116 atoms): 2,179 to 3,681 s each on 32 vCPUs (AMD EPYC, AMD EPYC 9755).", "r²SCAN+rVV10 single points of a cluster lifted off its slab, with the search for lower states, in the DFT code, 2 runs (4 atoms): 83 to 133 s each on 8 vCPUs (AMD EPYC)."]}